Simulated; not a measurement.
{"formula": "ScNb6Cl18", "space_group": "R-3", "property": "band gap", "method": {"name": "HSE06, without phonons or spin–orbit coupling", "program": "dft", "known_error": "We have no test on such magnets, and in our tests on 44 magnetic insulators of 3d metals HSE06 missed the measured gap by 0.7 eV on average."}, "notes": ["Whether the gap is direct is judged in the zone of the magnetic cell, which is twice as large as the crystal's primitive cell and folds its bands.", "The remaining notes are on the crystal's structure and ground state.", "r²SCAN+rVV10 can choose the wrong magnetic order, or give one to a crystal that really has none."], "structure": {"cell": {"a": 9.166, "c": 24.938}, "sites": [["Sc", "3a", 0, 0, 0], ["Nb", "18f", 0.0449, 0.204, 0.5483], ["Cl", "18f", 0.0311, 0.2375, 0.9425], ["Cl", "18f", 0.0491, 0.2447, 0.1678], ["Cl", "18f", 0.0514, 0.2363, 0.3884]], "relaxed_in": "r²SCAN+rVV10", "starting_structure": "a guess, made by putting other elements into another crystal's structure, and relaxing or resizing it with learned potentials"}, "values": {"band_gap_eV": 0.7, "gap_type": "indirect", "least_direct_gap_eV": 0.73}, "ground_state": {"method": "r²SCAN+rVV10", "program": "dft", "energy_above_hull_meV_per_atom": 5, "band_gap_eV": 0.28, "magnetic_order": "antiferromagnetic"}, "notes_on_the_results": {"notes": ["The remaining notes are on the crystal's structure and ground state.", "Each spin is spread over several atoms or lies between them. The spin density's absolute value adds up to 1.15 μB per formula unit, and the moments within atomic spheres, without their signs, to 0.62. The state that counts as parallel spins has a net moment of 1.00 μB per formula unit."]}, "run_times": {"this_property": ["HSE06 single point with band energies, 2 runs (50 atoms, 4 k-points, bands at 3 k-points, spin-polarised): 2.3 min each on 32 vCPUs (Intel Xeon).", "PBEsol+U single point (50 atoms, 4 k-points, spin-polarised): 47 s on 4 vCPUs (Intel Xeon).", "HSE06 single point (50 atoms, 4 k-points, spin-polarised): 6.7 min on 32 vCPUs (Intel Xeon).", "Together these used 6.1 vCPU-hours."]}}